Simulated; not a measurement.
{"material": "P4₂/nmc HfO₂(100) on R-3m SrZrN₂(10-14)", "family": "junctions of semiconductors and insulators", "design": {"substrate": "SrZrN2", "film": "HfO2 P4_2/nmc", "fit": 1}, "method": "One abrupt interface between two stoichiometric slabs in vacuum, at 0 K, with the film strained to the substrate. Indices are on the axes of each space group's standard setting. Each crystal was relaxed beforehand in r²SCAN+rVV10 in VASP. The learned potential PET-MAD ranked its faces and endings, and with D3 chose the arrangement, and but for magnetic metals and some other magnets set the film's thinning and inner displacements and each slab's far face, which DFT holds as they are. r²SCAN+rVV10 in our DFT code (PAW, 480 eV, dipole correction) relaxed up to 6 Å on each side of the interface, and the same atoms of each slab alone, for up to three pairs of endings. The values are those of the pair with the highest work of separation less the cost of its two cuts, which is the potential's less what the bare slabs gain in DFT. Band edges are those of the unstrained bulk crystals in HSE06, plus any spin–orbit shift from r²SCAN in VASP, lined up by the atoms' potentials in each slab's middle, and followed to the interface along any field there.", "check_against_measurements": {"summary": "The valence offsets were compared with published measurements on 103 pairs, whatever face was measured, and the conduction offsets on 40, many of them derived from measured gaps. They were 0.91 and 0.93 eV off (root mean square). Half of the valence offsets were within 0.38 eV, but 19 missed by over 1 eV, and the worst by 3.9 eV. Sorted afterwards, those with a face that is said to be made neutral by a partly filled plane, or with a warning of a field, did no better than predicting no change, and those with a gap of over 6 eV were about 1.2 eV off. The work and the dipole are unchecked. About a fifth of the library was added after this comparison: most of its magnets, ordered alloys and semimetals, every crystal of over 24 atoms, and those with Pr, Nd or a noble gas.", "properties": {"valence offset": {"bar": "missed, with a mean error in a change of 0.92 eV, against a bar of 0.35 and 1.76 for predicting no change", "least_change_taken_as_resolved": "0.95 eV"}, "conduction offset": {"bar": "missed, with a mean error in a change of 0.70 eV, against a bar of 0.35 and 1.42 for predicting no change", "least_change_taken_as_resolved": "0.95 eV"}}}, "known_limit": "Our DFT code often warns that a k-mesh, which is shifted off Γ, lacks the crystal's symmetry. For 107 bulk crystals with that warning, the HSE06 gaps were within 0.1 eV of VASP's. Its effect on the slabs is untested.", "warnings": ["Nothing tests how far the two crystals would react in time, or whether this interface could be grown. Other faces, endings or oxygen contents can give very different values."], "substrate": {"formula": "SrZrN2", "space_group": "R-3m", "lattice_lengths_A": [3.37, 3.37, 17.731], "face": "(10-14)", "cells_in_the_ending": 1, "outer_planes_before_relaxing": "SrZrN, N at 0.3 Å, SrZrN at 2.5 Å, N at 2.8 Å", "on_the_relaxed_bare_face": "each element's outermost atom lies at a depth of 0.0 Å for Sr, 0.2 Å for N and 0.4 Å for Zr", "hse06_gap_eV": 1.15, "r2scan_rvv10_gap_without_spin_orbit_coupling_eV": 0.6, "spin_orbit_coupling_included": true, "bare_ionisation_energy_eV": 3.5, "bare_electron_affinity_eV": 2.35}, "film": {"formula": "HfO2", "space_group": "P4_2/nmc", "lattice_lengths_A": [3.564, 3.564, 5.152], "face": "(100)", "cells_in_the_ending": 1, "outer_planes_before_relaxing": "HfO₂, HfO₂ at 1.8 Å", "on_the_relaxed_bare_face": "each element's outermost atom lies at a depth of 0.0 Å for O and 0.3 Å for Hf", "note": "The lattice lengths are the unstrained crystal's, and the bare levels the strained film's.", "hse06_gap_eV": 6.3, "r2scan_rvv10_gap_without_spin_orbit_coupling_eV": 5.16, "spin_orbit_coupling_included": true, "bare_ionisation_energy_eV": 7.06, "bare_electron_affinity_eV": 0.76}, "fit": "4 cells of HfO₂(100) on 3 of SrZrN₂(10-14), with [010] along [20-2-1], in 71.5 Å² and 252 atoms; the film is strained by −0.7% and −1.9% in the plane and +1.0% along its normal", "values": {"valence_offset_eV": -2.22, "conduction_offset_eV": 2.93, "work_of_separation_J_per_m2": 2.03, "shortest_distance_across_A": 2.15, "interface_dipole_eV": 1.33, "alignment": "straddling (type I), with the lower conduction edge in SrZrN₂ and the higher valence edge in SrZrN₂"}, "standard_errors": {}, "definitions": {"valence_offset_eV": "The film's valence edge less the substrate's.", "conduction_offset_eV": "The film's conduction edge less the substrate's.", "work_of_separation_J_per_m2": "The energy to part the interface into two relaxed slabs, with the film still strained.", "shortest_distance_across_A": "The shortest distance between an atom of the substrate and one of the film.", "interface_dipole_eV": "How far joining raises the film's levels against the substrate's, from where a common vacuum level puts them."}, "search": ["the learned potential PET-MAD, with D3's dispersion, relaxed 32 placings, and has a work of separation of 2.10 J/m² for this one", "SrZrN₂ ends, before relaxing and in one cell of its face, in SrZrN, N at 0.3 Å, SrZrN at 2.5 Å, N at 2.8 Å", "HfO₂ ends, before relaxing and in one cell of its face, in HfO₂, HfO₂ at 1.8 Å"], "other_endings": [], "bonding": "shortest distance across 2.15 Å (Hf–N, the film's atom first); contacts within 1.17 times their covalent radii and 0.7 Å of both atoms' shortest: Hf–N 5.6 per nm² at 2.15–2.44 Å, O–Zr 5.6 per nm² at 2.25–2.35 Å, O–Sr 5.6 per nm² at 2.34–2.43 Å", "structure": {"cell_A": [[0.0, 7.076, 0.0], [-10.109, 0.0, 0.0], [0.0, 0.0, 56.0]], "symbols": "N Sr Zr N N Sr Zr N N Sr Zr N N Sr Zr N N Sr Zr N N Sr Zr N N Sr Zr N N Sr Zr N N Sr Zr N N Sr Zr N N Sr Zr N N Sr Zr N N Sr Zr N N Sr Zr N N Sr Zr N N Sr Zr N N Sr Zr N N Sr Zr N N Sr Zr N N Sr Zr N N Sr Zr N N Sr Zr N N Sr Zr N N Sr Zr N N Sr Zr N N Sr Zr N N Sr Zr N N Sr Zr N N Sr Zr N N Sr Zr N Hf O O Hf O O Hf O O Hf O O Hf O O Hf O O Hf O O Hf O O Hf O O Hf O O Hf O O Hf O O Hf O O Hf O O Hf O O Hf O O Hf O O Hf O O Hf O O Hf O O Hf O O Hf O O Hf O O Hf O O Hf O O Hf O O Hf O O Hf O O Hf O O Hf O O Hf O O Hf O O Hf O O Hf O O Hf O O Hf O O Hf O O Hf O O Hf O O Hf O O Hf O O Hf O O Hf O O Hf O O", "substrate_atoms": 120, "positions_from_the_learned_potential_A": [[-3.38, 1.75, 6.92], [-5.05, 6.74, 6.7], [-5.05, 3.19, 7.13], [-3.38, 4.77, 7.14], [-5.06, 3.31, 9.21], [-3.37, 1.27, 9.37], [-3.37, 4.92, 9.33], [-5.06, 6.38, 9.5], [-3.37, 4.93, 11.63], [-5.05, 2.92, 11.79], [-5.05, 6.46, 11.79], [-3.37, 0.91, 11.95], [-5.05, 6.54, 14.06], [-3.37, 4.52, 14.23], [-3.37, 0.99, 14.23], [-5.05, 2.51, 14.39], [-3.37, 1.07, 16.5], [-5.05, 6.13, 16.66], [-5.05, 2.59, 16.66], [-3.37, 4.11, 16.82], [-5.05, 2.67, 18.94], [-3.37, 0.66, 19.1], [-3.37, 4.2, 19.1], [-5.05, 5.72, 19.26], [-3.37, 4.28, 21.38], [-5.05, 2.26, 21.54], [-5.05, 5.8, 21.54], [-3.37, 0.25, 21.7], [-5.05, 5.88, 23.81], [-3.37, 3.87, 23.98], [-3.37, 0.33, 23.98], [-5.05, 1.85, 24.14], [-3.35, 0.4, 26.21], [-5.1, 5.48, 26.55], [-5.09, 1.95, 26.53], [-3.44, 3.45, 26.52], [-4.9, 1.96, 28.88], [-6.73, 0.03, 29.18], [-6.94, 3.5, 29.27], [-4.82, 5.14, 29.1], [-0.01, 1.75, 6.92], [-1.68, 6.74, 6.7], [-1.68, 3.19, 7.13], [-0.01, 4.77, 7.14], [-1.69, 3.31, 9.21], [-10.11, 1.27, 9.37], [-0.0, 4.92, 9.33], [-1.69, 6.38, 9.5], [-0.0, 4.93, 11.63], [-1.68, 2.92, 11.79], [-1.68, 6.46, 11.79], [-0.0, 0.91, 11.95], [-1.68, 6.54, 14.06], [-0.0, 4.52, 14.23], [-0.0, 0.99, 14.23], [-1.68, 2.51, 14.39], [-0.0, 1.07, 16.5], [-1.68, 6.13, 16.66], [-1.68, 2.59, 16.66], [-0.0, 4.11, 16.82], [-1.68, 2.67, 18.94], [-0.0, 0.66, 19.1], [-0.0, 4.2, 19.1], [-1.68, 5.72, 19.26], [-0.0, 4.28, 21.38], [-1.68, 2.26, 21.54], [-1.68, 5.8, 21.54], [-0.0, 0.25, 21.7], [-1.68, 5.88, 23.81], [-0.0, 3.87, 23.98], [-0.0, 0.33, 23.98], [-1.68, 1.85, 24.14], [-10.1, 0.39, 26.19], [-1.7, 5.45, 26.27], [-1.7, 1.9, 26.33], [-10.03, 3.44, 26.49], [-1.65, 2.06, 28.46], [-3.16, 0.04, 28.79], [-3.26, 3.58, 28.72], [-1.64, 5.0, 28.63], [-6.75, 1.75, 6.92], [-8.42, 6.74, 6.7], [-8.42, 3.19, 7.13], [-6.75, 4.77, 7.14], [-8.43, 3.31, 9.21], [-6.74, 1.27, 9.37], [-6.74, 4.92, 9.33], [-8.43, 6.38, 9.5], [-6.74, 4.93, 11.63], [-8.42, 2.92, 11.79], [-8.42, 6.46, 11.79], [-6.74, 0.91, 11.95], [-8.42, 6.54, 14.06], [-6.74, 4.52, 14.23], [-6.74, 0.99, 14.23], [-8.42, 2.51, 14.39], [-6.74, 1.07, 16.5], [-8.42, 6.13, 16.66], [-8.42, 2.59, 16.66], [-6.74, 4.11, 16.82], [-8.42, 2.67, 18.94], [-6.74, 0.66, 19.1], [-6.74, 4.2, 19.1], [-8.42, 5.72, 19.26], [-6.74, 4.28, 21.38], [-8.42, 2.26, 21.54], [-8.42, 5.8, 21.54], [-6.74, 0.25, 21.7], [-8.42, 5.88, 23.81], [-6.74, 3.87, 23.98], [-6.74, 0.33, 23.98], [-8.42, 1.85, 24.14], [-6.76, 0.41, 26.29], [-8.38, 5.47, 26.5], [-8.39, 1.94, 26.38], [-6.76, 3.41, 26.66], [-8.49, 2.01, 28.98], [-0.06, 0.03, 28.72], [-0.15, 3.54, 28.68], [-8.48, 5.05, 29.11], [-4.61, 1.75, 48.97], [-5.74, 3.52, 49.3], [-3.33, 3.52, 49.23], [-7.09, 3.52, 47.65], [-5.92, 1.75, 47.42], [-3.37, 1.75, 47.38], [-4.2, 1.75, 45.45], [-5.17, 3.52, 45.46], [-2.64, 3.52, 45.61], [-6.68, 3.52, 43.75], [-5.64, 1.75, 43.76], [-3.12, 1.75, 43.75], [-4.15, 1.74, 41.95], [-5.19, 3.51, 41.95], [-2.65, 3.51, 41.95], [-6.68, 3.52, 40.15], [-5.64, 1.75, 40.16], [-3.12, 1.75, 40.15], [-4.15, 1.74, 38.35], [-5.19, 3.51, 38.35], [-2.65, 3.51, 38.35], [-6.68, 3.52, 36.55], [-5.64, 1.75, 36.56], [-3.12, 1.75, 36.55], [-4.14, 1.75, 34.78], [-5.21, 3.52, 34.74], [-2.65, 3.52, 34.71], [-6.78, 3.52, 33.01], [-5.67, 1.76, 32.98], [-3.16, 1.8, 32.91], [-4.42, 1.78, 31.28], [-5.6, 3.5, 31.12], [-3.06, 3.49, 30.96], [-9.66, 1.75, 48.97], [-0.69, 3.52, 49.3], [-8.38, 3.52, 49.23], [-2.03, 3.52, 47.65], [-0.86, 1.75, 47.42], [-8.42, 1.75, 47.38], [-9.25, 1.75, 45.45], [-0.12, 3.52, 45.46], [-7.69, 3.52, 45.61], [-1.63, 3.52, 43.75], [-0.58, 1.75, 43.76], [-8.18, 1.75, 43.75], [-9.2, 1.74, 41.95], [-0.14, 3.51, 41.95], [-7.71, 3.51, 41.95], [-1.63, 3.52, 40.15], [-0.58, 1.75, 40.16], [-8.18, 1.75, 40.15], [-9.2, 1.74, 38.35], [-0.14, 3.51, 38.35], [-7.71, 3.51, 38.35], [-1.63, 3.52, 36.55], [-0.58, 1.75, 36.56], [-8.18, 1.75, 36.55], [-9.26, 1.75, 34.84], [-0.16, 3.52, 34.76], [-7.75, 3.53, 34.8], [-1.8, 3.52, 32.72], [-0.63, 1.77, 32.84], [-8.18, 1.76, 33.05], [-9.25, 1.76, 31.33], [-0.31, 3.5, 30.93], [-7.94, 3.48, 31.24], [-4.61, 5.29, 48.97], [-5.74, 7.06, 49.3], [-3.33, 7.06, 49.23], [-7.09, 7.05, 47.65], [-5.92, 5.29, 47.42], [-3.37, 5.29, 47.38], [-4.2, 5.29, 45.45], [-5.17, 7.06, 45.46], [-2.64, 7.06, 45.61], [-6.68, 7.05, 43.75], [-5.64, 5.29, 43.76], [-3.12, 5.29, 43.75], [-4.15, 5.28, 41.95], [-5.19, 7.05, 41.95], [-2.65, 7.05, 41.95], [-6.68, 7.05, 40.15], [-5.64, 5.29, 40.16], [-3.12, 5.29, 40.15], [-4.15, 5.28, 38.35], [-5.19, 7.05, 38.35], [-2.65, 7.05, 38.35], [-6.68, 7.05, 36.55], [-5.64, 5.29, 36.56], [-3.12, 5.29, 36.55], [-4.13, 5.29, 34.77], [-5.21, 7.05, 34.73], [-2.67, 7.05, 34.69], [-6.79, 7.05, 32.96], [-5.68, 5.28, 32.95], [-3.14, 5.24, 32.89], [-4.44, 5.28, 31.22], [-5.49, 0.01, 31.2], [-3.03, 0.01, 31.13], [-9.66, 5.29, 48.97], [-0.69, 7.06, 49.3], [-8.38, 7.06, 49.23], [-2.03, 7.05, 47.65], [-0.86, 5.29, 47.42], [-8.42, 5.29, 47.38], [-9.25, 5.29, 45.45], [-0.12, 7.06, 45.46], [-7.69, 7.06, 45.61], [-1.63, 7.05, 43.75], [-0.58, 5.29, 43.76], [-8.18, 5.29, 43.75], [-9.2, 5.28, 41.95], [-0.14, 7.05, 41.95], [-7.71, 7.05, 41.95], [-1.63, 7.05, 40.15], [-0.58, 5.29, 40.16], [-8.18, 5.29, 40.15], [-9.2, 5.28, 38.35], [-0.14, 7.05, 38.35], [-7.71, 7.05, 38.35], [-1.63, 7.05, 36.55], [-0.58, 5.29, 36.56], [-8.18, 5.29, 36.55], [-9.25, 5.29, 34.83], [-0.17, 7.05, 34.73], [-7.74, 7.05, 34.79], [-1.76, 7.04, 32.73], [-0.63, 5.26, 32.81], [-8.18, 5.27, 33.02], [-9.22, 5.28, 31.27], [-0.33, 7.07, 31.06], [-8.0, 0.0, 31.25]], "relaxed_positions_A": [[-3.38, 1.75, 6.92], [-5.05, 6.74, 6.7], [-5.05, 3.19, 7.13], [-3.38, 4.77, 7.14], [-5.06, 3.31, 9.21], [-3.37, 1.27, 9.37], [-3.37, 4.92, 9.33], [-5.06, 6.38, 9.5], [-3.37, 4.93, 11.63], [-5.05, 2.92, 11.79], [-5.05, 6.46, 11.79], [-3.37, 0.91, 11.95], [-5.05, 6.54, 14.06], [-3.37, 4.52, 14.23], [-3.37, 0.99, 14.23], [-5.05, 2.51, 14.39], [-3.37, 1.07, 16.5], [-5.05, 6.13, 16.66], [-5.05, 2.59, 16.66], [-3.37, 4.11, 16.82], [-5.05, 2.67, 18.94], [-3.37, 0.66, 19.1], [-3.37, 4.2, 19.1], [-5.05, 5.72, 19.26], [-3.37, 4.28, 21.38], [-5.05, 2.26, 21.54], [-5.05, 5.8, 21.54], [-3.37, 0.25, 21.7], [-5.05, 5.88, 23.81], [-3.37, 3.87, 23.98], [-3.37, 0.33, 23.98], [-5.05, 1.85, 24.14], [-3.37, 0.41, 26.21], [-5.11, 5.48, 26.54], [-5.08, 1.93, 26.46], [-3.46, 3.45, 26.53], [-4.9, 1.97, 28.96], [-6.72, 0.03, 29.18], [-6.94, 3.49, 29.25], [-4.82, 5.14, 29.11], [-0.01, 1.75, 6.92], [-1.68, 6.74, 6.7], [-1.68, 3.19, 7.13], [-0.01, 4.77, 7.14], [-1.69, 3.31, 9.21], [-10.11, 1.27, 9.37], [-0.0, 4.92, 9.33], [-1.69, 6.38, 9.5], [0.0, 4.93, 11.63], [-1.68, 2.92, 11.79], [-1.68, 6.46, 11.79], [0.0, 0.91, 11.95], [-1.68, 6.54, 14.06], [0.0, 4.52, 14.23], [0.0, 0.99, 14.23], [-1.68, 2.51, 14.39], [0.0, 1.07, 16.5], [-1.68, 6.13, 16.66], [-1.68, 2.59, 16.66], [0.0, 4.11, 16.82], [-1.68, 2.67, 18.94], [0.0, 0.66, 19.1], [0.0, 4.2, 19.1], [-1.68, 5.72, 19.26], [0.0, 4.28, 21.38], [-1.68, 2.26, 21.54], [-1.68, 5.8, 21.54], [0.0, 0.25, 21.7], [-1.68, 5.88, 23.81], [0.0, 3.87, 23.98], [0.0, 0.33, 23.98], [-1.68, 1.85, 24.14], [-10.1, 0.4, 26.2], [-1.7, 5.46, 26.28], [-1.69, 1.9, 26.33], [-10.04, 3.44, 26.5], [-1.65, 2.06, 28.47], [-3.18, 0.05, 28.79], [-3.28, 3.58, 28.71], [-1.64, 5.0, 28.65], [-6.75, 1.75, 6.92], [-8.42, 6.74, 6.7], [-8.42, 3.19, 7.13], [-6.75, 4.77, 7.14], [-8.43, 3.31, 9.21], [-6.74, 1.27, 9.37], [-6.74, 4.92, 9.33], [-8.43, 6.38, 9.5], [-6.74, 4.93, 11.63], [-8.42, 2.92, 11.79], [-8.42, 6.46, 11.79], [-6.74, 0.91, 11.95], [-8.42, 6.54, 14.06], [-6.74, 4.52, 14.23], [-6.74, 0.99, 14.23], [-8.42, 2.51, 14.39], [-6.74, 1.07, 16.5], [-8.42, 6.13, 16.66], [-8.42, 2.59, 16.66], [-6.74, 4.11, 16.82], [-8.42, 2.67, 18.94], [-6.74, 0.66, 19.1], [-6.74, 4.2, 19.1], [-8.42, 5.72, 19.26], [-6.74, 4.28, 21.38], [-8.42, 2.26, 21.54], [-8.42, 5.8, 21.54], [-6.74, 0.25, 21.7], [-8.42, 5.88, 23.81], [-6.74, 3.87, 23.98], [-6.74, 0.33, 23.98], [-8.42, 1.85, 24.14], [-6.75, 0.42, 26.28], [-8.39, 5.47, 26.5], [-8.39, 1.93, 26.37], [-6.77, 3.4, 26.72], [-8.49, 2.01, 29.02], [-0.07, 0.04, 28.73], [-0.16, 3.55, 28.68], [-8.48, 5.06, 29.13], [-4.61, 1.76, 48.98], [-5.74, 3.52, 49.31], [-3.33, 3.52, 49.24], [-7.09, 3.52, 47.66], [-5.92, 1.76, 47.43], [-3.37, 1.76, 47.39], [-4.2, 1.76, 45.46], [-5.17, 3.52, 45.47], [-2.64, 3.52, 45.62], [-6.68, 3.52, 43.76], [-5.64, 1.76, 43.77], [-3.12, 1.76, 43.76], [-4.15, 1.75, 41.96], [-5.19, 3.52, 41.96], [-2.65, 3.52, 41.96], [-6.68, 3.52, 40.16], [-5.64, 1.76, 40.17], [-3.12, 1.76, 40.16], [-4.15, 1.75, 38.36], [-5.19, 3.52, 38.36], [-2.65, 3.52, 38.36], [-6.68, 3.52, 36.56], [-5.64, 1.76, 36.57], [-3.12, 1.76, 36.56], [-4.13, 1.76, 34.77], [-5.2, 3.53, 34.76], [-2.63, 3.53, 34.71], [-6.77, 3.53, 33.01], [-5.66, 1.76, 33.0], [-3.15, 1.81, 32.91], [-4.43, 1.79, 31.26], [-5.59, 3.52, 31.17], [-3.05, 3.5, 30.97], [-9.66, 1.76, 48.98], [-0.69, 3.52, 49.31], [-8.38, 3.52, 49.24], [-2.03, 3.52, 47.66], [-0.86, 1.76, 47.43], [-8.42, 1.76, 47.39], [-9.25, 1.76, 45.46], [-0.12, 3.52, 45.47], [-7.69, 3.52, 45.62], [-1.63, 3.52, 43.76], [-0.58, 1.76, 43.77], [-8.18, 1.76, 43.76], [-9.2, 1.75, 41.96], [-0.14, 3.52, 41.96], [-7.71, 3.52, 41.96], [-1.63, 3.52, 40.16], [-0.58, 1.76, 40.17], [-8.18, 1.76, 40.16], [-9.2, 1.75, 38.36], [-0.14, 3.52, 38.36], [-7.71, 3.52, 38.36], [-1.63, 3.52, 36.56], [-0.58, 1.76, 36.57], [-8.18, 1.76, 36.56], [-9.26, 1.76, 34.83], [-0.14, 3.52, 34.81], [-7.73, 3.53, 34.82], [-1.79, 3.53, 32.69], [-0.62, 1.78, 32.87], [-8.17, 1.77, 33.06], [-9.23, 1.77, 31.33], [-0.32, 3.5, 30.96], [-7.94, 3.49, 31.26], [-4.61, 5.29, 48.98], [-5.74, 7.06, 49.31], [-3.33, 7.06, 49.24], [-7.09, 7.06, 47.66], [-5.92, 5.29, 47.43], [-3.37, 5.29, 47.39], [-4.2, 5.29, 45.46], [-5.17, 7.06, 45.47], [-2.64, 7.06, 45.62], [-6.68, 7.06, 43.76], [-5.64, 5.29, 43.77], [-3.12, 5.29, 43.76], [-4.15, 5.29, 41.96], [-5.19, 7.06, 41.96], [-2.65, 7.05, 41.96], [-6.68, 7.06, 40.16], [-5.64, 5.29, 40.17], [-3.12, 5.29, 40.16], [-4.15, 5.29, 38.36], [-5.19, 7.06, 38.36], [-2.65, 7.05, 38.36], [-6.68, 7.06, 36.56], [-5.64, 5.29, 36.57], [-3.12, 5.29, 36.56], [-4.12, 5.29, 34.76], [-5.19, 7.06, 34.76], [-2.65, 7.06, 34.7], [-6.78, 7.06, 32.96], [-5.66, 5.29, 32.99], [-3.13, 5.25, 32.89], [-4.43, 5.28, 31.22], [-5.48, 0.01, 31.22], [-3.02, 0.01, 31.12], [-9.66, 5.29, 48.98], [-0.69, 7.06, 49.31], [-8.38, 7.06, 49.24], [-2.03, 7.06, 47.66], [-0.86, 5.29, 47.43], [-8.42, 5.29, 47.39], [-9.25, 5.29, 45.46], [-0.12, 7.06, 45.47], [-7.69, 7.06, 45.62], [-1.63, 7.06, 43.76], [-0.58, 5.29, 43.77], [-8.18, 5.29, 43.76], [-9.2, 5.29, 41.96], [-0.14, 7.06, 41.96], [-7.71, 7.05, 41.96], [-1.63, 7.06, 40.16], [-0.58, 5.29, 40.17], [-8.18, 5.29, 40.16], [-9.2, 5.29, 38.36], [-0.14, 7.06, 38.36], [-7.71, 7.05, 38.36], [-1.63, 7.06, 36.56], [-0.58, 5.29, 36.57], [-8.18, 5.29, 36.56], [-9.25, 5.29, 34.82], [-0.15, 7.06, 34.77], [-7.73, 7.05, 34.8], [-1.75, 7.05, 32.72], [-0.61, 5.26, 32.85], [-8.17, 5.27, 33.02], [-9.21, 5.28, 31.28], [-0.32, 7.07, 31.08], [-7.99, 0.0, 31.26]], "largest_force_eV_per_A": 0.05}, "run_times": ["structure search with the learned potential PET-MAD and D3 (252 atoms): 572 s on 16 vCPUs (AMD EPYC).", "r²SCAN+rVV10 potentials and edges of a bulk crystal in our DFT code, 2 runs (4 to 6 atoms): 4 to 5 s each on 16 vCPUs (AMD EPYC).", "HSE06 band edges of a bulk crystal in our DFT code, 2 runs (4 to 6 atoms): 7 to 13 s each on 16 vCPUs (AMD EPYC).", "r²SCAN+rVV10 relaxation of a slab in our DFT code, 3 runs (120 to 252 atoms): 64 to 1,154 s each on 16 vCPUs (AMD EPYC).", "r²SCAN+rVV10 single point of a slab in our DFT code, 3 runs (120 to 252 atoms): 55 to 444 s each on 16 vCPUs (AMD EPYC, Intel Xeon)."]}